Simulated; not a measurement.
{"formula": "AgAs3S5", "space_group": "C2/m", "property": "effective masses", "method": {"name": "r²SCAN without spin–orbit coupling or phonons, as the bare bands' conductivity masses, averaged over each edge's carriers at 300 K", "program": "The DFT code and BoltzTraP2 26.3.1"}, "notes": ["A carrier's mass is the harmonic mean over directions.", "The distance to the next band is the least at one k-point, among the states within 0.1 eV of the edge.", "Coordinates of k are in the reciprocal axes of the conventional cell.", "The remaining notes are on the crystal's structure and ground state.", "r²SCAN puts Cu's and Ag's filled d levels too high, so such a compound's gap is typically 0.6 to 1.1 eV too narrow, and can close."], "caution": "Some of these results are doubtful; see the notes after them.", "values": {"electron_mass_mₑ": 0.26, "electron_masses_by_direction_mₑ": {"along b": 0.17, "at 3° from the normal to the bc plane": 0.22, "at 3° from c": 0.84}, "electron_density_of_states_mass_mₑ": 0.28, "effective_density_of_conduction_states_at_300_K_per_cm3": 3.7e+18, "conduction_bottom_at": "zone-boundary point k = (1, 0, −0.5)", "distance_to_the_next_conduction_band_eV": 0.07, "hole_mass_mₑ": 0.62, "hole_masses_by_direction_mₑ": {"at 2° from a": 0.42, "along b": 0.57, "at 2° from the normal to the ab plane": 1.4}, "hole_density_of_states_mass_mₑ": 0.84, "effective_density_of_valence_states_at_300_K_per_cm3": 1.9e+19, "valence_top_at": "near k = (1, 0, −0.33)", "distance_to_the_next_valence_band_eV": 0.01}, "structure": {"cell": {"a": 13.775, "b": 3.644, "c": 15.37, "beta": 98.11}, "sites": [["Ag", "2a", 0, 0, 0], ["Ag", "2d", 0, 0.5, 0.5], ["As", "4i", 0.0069, 0, 0.2891], ["As", "4i", 0.2765, 0, 0.6304], ["As", "4i", 0.2919, 0, 0.1018], ["S", "4i", 0.0804, 0, 0.8598], ["S", "4i", 0.146, 0, 0.4372], ["S", "4i", 0.3381, 0, 0.9655], ["S", "4i", 0.3661, 0, 0.7607], ["S", "4i", 0.4132, 0, 0.3464]], "relaxed_in": "r²SCAN", "starting_structure": "a guess, made by putting other elements into another crystal's structure, and relaxing or resizing it with learned potentials"}, "ground_state": {"method": "r²SCAN", "program": "dft", "energy_above_hull_meV_per_atom": 84, "magnetic_order": "none"}, "notes_on_the_results": {"notes": ["The gap of these bands, 0.46 eV, is well under HSE06's with spin–orbit coupling, 0.85, so a light band's mass is probably too light."], "on_the_method": {"known_error": "These bands' gap is far from HSE06's, which our tests don't cover, and a light band's mass can then be off by a factor of two or more."}}, "run_times": {"this_property": ["r²SCAN single point with band energies, 7 runs (18 atoms, 80 k-points): from 8 s (bands at 1 k-point) to 35 s (bands at 320 k-points) on 16 vCPUs (AMD EPYC), summing to 2.5 min.", "BoltzTraP2, band interpolation and Boltzmann transport (18 atoms, 5 bands, 787 irreducible k-points): 25 s on 4 vCPUs (AMD EPYC).", "Together these used 42 vCPU-minutes."]}}